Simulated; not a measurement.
{"formula": "SeS", "space_group": "P1", "property": "surface energy and band edges", "of": {"face": "(0 1 0)", "terminations": ["2 S, with 2 Se at 0.73 Å beneath it as cut", "Se, with S at 0.12 Å beneath it as cut"]}, "method": {"name": "r²SCAN+rVV10 on a slab", "program": "dft"}, "notes": ["The cut breaks no bond between nearest neighbours.", "The slab's two sides differ, so its energy and stress are their means, and any pair of numbers is in the order of the terminations.", "The slab is bare and stoichiometric. A learned potential (PET-OMat) chose its cut.", "The remaining notes are on the crystal's structure and ground state.", "The gap in r²SCAN+rVV10 is typically 20 to 30% too narrow, by our tests."], "caution": "Some of these results are doubtful; see the notes after them.", "structure": {"cell": {"a": 4.273, "b": 4.34, "c": 9.434, "alpha": 89.98, "beta": 90.27, "gamma": 118.15}, "sites": [["Se", "1a", 0, 0, 0], ["Se", "1a", 0.0042, 0.0058, 0.5108], ["Se", "1a", 0.7728, 0.2282, 0.1783], ["S", "1a", 0.5772, 0.8123, 0.8314], ["S", "1a", 0.5829, 0.811, 0.3437], ["S", "1a", 0.7697, 0.1977, 0.6795]], "relaxed_in": "r²SCAN+rVV10", "starting_structure": "a guess, made by putting other elements into another crystal's structure, and relaxing or resizing it with learned potentials", "slab": {"atoms": 36, "thickness_A": 23.0, "surface_cell": {"a": 4.27, "b": 9.43, "gamma": 89.7}}}, "values": {"mean_surface_energy_J_per_m2": null, "ionisation_energy_eV": null, "electron_affinity_eV": null}, "ground_state": {"method": "r²SCAN+rVV10", "program": "dft", "energy_above_hull_meV_per_atom": 42, "magnetic_order": "none"}, "notes_on_the_results": {"notes": ["As cut, the slab has an electric field inside, from a polar cut or from charge that passes between its sides, and it wasn't relaxed. Another termination of this face needn't have one. Such a field tilts a slab's levels, and makes its energy depend on its thickness. So its figures are unreliable, and none is given as a value."], "on_the_method": {"known_error": "None applies, since it gives no value."}}, "run_times": {"this_property": ["The learned potential PET-OMat, first guess at the structure, which DFT may not use (6 atoms): 17 s on 4 vCPUs (AMD EPYC).", "The learned potential PET-OMat, screening and relaxations of candidate slabs, 6 runs (at most 128 atoms): from 52 s (1 face) to 5.9 min (14 faces) on 16 vCPUs, summing to 13 min.", "r²SCAN+rVV10 single point, 22 runs: from 7 s (12 atoms, 120 k-points) to 3.8 min (84 atoms, 42 k-points, cell with vacuum) on 16 vCPUs (AMD EPYC), summing to 18 min.", "r²SCAN+rVV10 single point, 8 runs: from 8 s (6 atoms, 105 k-points) to 20 s (24 atoms, 6 k-points, cell with vacuum) on 4 vCPUs (AMD EPYC), summing to 1.9 min.", "r²SCAN+rVV10 relaxation in a fixed cell, 8 runs (cell with vacuum): from 25 s (24 atoms, 12 k-points, 8 steps) to 3.8 min (84 atoms, 9 k-points, 8 steps) on 16 vCPUs (AMD EPYC), summing to 11 min.", "r²SCAN+rVV10 single point with band energies, 4 runs (cell with vacuum): from 49 s (36 atoms, 15 k-points, bands at 35 k-points) to 6.0 min (84 atoms, 12 k-points, bands at 17 k-points) on 16 vCPUs (AMD EPYC), summing to 10 min.", "r²SCAN+rVV10 single point with band energies, 2 runs (6 atoms, bands at 1 k-point): 6 s (50 k-points) and 7 s (72 k-points) on 4 vCPUs (AMD EPYC).", "HSE06 single point with band energies (6 atoms, 72 k-points, bands at 5 k-points): 27 s on 16 vCPUs (AMD EPYC).", "HSE06 single point, 4 runs (cell with vacuum): from 33 s (24 atoms, 6 k-points) to 2.3 min (60 atoms, 4 k-points) on 16 vCPUs (AMD EPYC), summing to 5.3 min.", "Together these used 16 vCPU-hours.", "These runs were for 7 cuts of its faces together."]}}